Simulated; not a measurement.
{"formula": "Sr2GdO4", "space_group": "Pbam", "property": "phonon spectrum", "method": {"name": "harmonic phonons by finite displacements in r²SCAN", "program": "The DFT code for the forces and phonopy 4.13 for the interpolation, with our own scripts for the force constants and sums", "known_error": "In our tests on crystals that r²SCAN makes magnetic metals, the highest optical frequency at Γ, without any longitudinal shift, was typically 4% from the measured one and at worst 19% (12 crystals), but it gave a stable ferromagnet (hcp Co) a large imaginary mode in two programs."}, "notes": ["The force constants are from frozen waves at 8 distinct wavevectors, on a superlattice that is at least 7 Å across.", "The electrons are smeared by 0.15 eV, which weakens any anomaly that comes from the Fermi surface.", "On a superlattice under 10 Å across the displacements may be off by 5% or more, since it has few of the long waves on which they rest.", "The sums over the modes are given whether or not the crystal survives to each temperature, and leave out anharmonicity, thermal expansion, the electrons' part and the spins' part.", "The k-points can move a metal's low modes far: in our tests a denser mesh raised one by half in one metal, and made a large imaginary one real in another.", "An instability that the Fermi surface causes between the calculated wavevectors could be missed, as could a weak one to a uniform strain.", "The Debye temperature is that of a Debye spectrum with the same mean frequency, and can lie far from the usual one, which rests on the sound waves.", "The dispersion's lines are in the reciprocal axes of the conventional cell, and run from Γ up to the wave that doubles the primitive cell. A point with * is interpolated, which is least sure for the lowest branches, and can make a real mode imaginary. On a superlattice under 10 Å across, a low mode with * can be off by half or more, as one was in our test of HfVGe.", "Wavevectors q are in the reciprocal axes of the conventional cell.", "The remaining notes are on the crystal's structure and ground state.", "Without a U, r²SCAN can turn an insulating oxide or halide with moments into a metal.", "r²SCAN can give a metal moments that are too large, or that the real one lacks, and can choose the wrong order."], "caution": "Some of these results are doubtful; see the notes after them.", "structure": {"cell": {"a": 6.186, "b": 10.09, "c": 3.607}, "sites": [["Sr", "4g", 0.0685, 0.3221, 0], ["Gd", "2b", 0, 0, 0.5], ["O", "4g", 0.2278, 0.0477, 0], ["O", "4h", 0.1432, 0.8018, 0.5]], "relaxed_in": "r²SCAN", "starting_structure": "a guess, made by putting other elements into another crystal's structure, and relaxing or resizing it with learned potentials"}, "values": {"has_imaginary_modes": false, "highest_frequency_cm-1": 490, "optical_frequencies_at_gamma_cm-1": [80, 86, 92, 92, 108, 118, 119, 123, 126, 140, 146, 154, 163, 178, 196, 224, 233, 247, 247, 256, 260, 282, 287, 288, 298, 312, 313, 318, 321, 322, 348, 366, 367, 383, 383, 396, 401, 456, 490], "frequencies_at_zone_boundary_cm-1": {"q = (0, 1/2, 0)": [45, 45, 47, 47, 72, 72, 115, 115, 115, 115, 122, 122, 139, 139, 159, 159, 187, 187, 228, 228, 248, 248, 251, 251, 286, 286, 293, 293, 313, 313, 320, 320, 320, 320, 371, 371, 390, 390, 412, 412, 470, 470], "q = (1/2, 0, 0)": [63, 63, 64, 64, 88, 88, 106, 106, 116, 116, 120, 120, 132, 132, 172, 172, 178, 178, 219, 219, 244, 244, 256, 256, 303, 303, 311, 311, 315, 315, 319, 319, 325, 325, 360, 360, 387, 387, 428, 428, 440, 440], "q = (1/2, 1/2, 0)": [64, 64, 79, 79, 88, 88, 100, 100, 105, 105, 120, 120, 141, 141, 160, 160, 186, 186, 215, 215, 245, 245, 266, 266, 302, 302, 307, 307, 313, 313, 317, 317, 322, 322, 364, 364, 390, 390, 402, 402, 452, 452], "q = (0, 0, 1/2)": [68, 95, 99, 110, 117, 121, 121, 128, 143, 144, 166, 167, 169, 169, 173, 175, 189, 194, 219, 220, 227, 250, 266, 280, 282, 296, 307, 325, 326, 326, 329, 337, 351, 371, 377, 383, 384, 386, 401, 406, 431, 454], "q = (0, 1/2, 1/2)": [86, 86, 99, 99, 127, 127, 127, 127, 134, 134, 165, 165, 167, 167, 180, 180, 187, 187, 219, 219, 238, 238, 269, 269, 290, 290, 311, 311, 324, 324, 337, 337, 360, 360, 383, 383, 392, 392, 419, 419, 429, 429], "q = (1/2, 1/2, 1/2)": [89, 89, 90, 90, 129, 129, 133, 133, 135, 135, 162, 162, 164, 164, 182, 182, 184, 184, 226, 226, 236, 236, 287, 287, 295, 295, 321, 321, 332, 332, 336, 336, 345, 345, 382, 382, 391, 391, 409, 409, 424, 424], "q = (1/2, 0, 1/2)": [93, 93, 97, 97, 126, 126, 128, 128, 137, 137, 156, 156, 168, 168, 179, 179, 187, 187, 222, 222, 237, 237, 282, 282, 299, 299, 309, 309, 327, 327, 353, 353, 354, 354, 382, 382, 386, 386, 411, 411, 423, 423]}, "dispersion_cm-1": {"(ζ, 0, 0)": {"ζ = 0": [0, 0, 0, 80, 86, 92, 92, 108, 118, 119, 123, 126, 140, 146, 154, 163, 178, 196, 224, 233, 247, 247, 256, 260, 282, 287, 288, 298, 312, 313, 318, 321, 322, 348, 366, 367, 383, 383, 396, 401, 456, 490], "ζ = 1/4*": [33, 35, 70, 78, 83, 86, 92, 96, 117, 119, 124, 131, 140, 146, 149, 171, 174, 191, 219, 224, 244, 251, 253, 262, 294, 296, 300, 304, 311, 312, 318, 320, 321, 336, 350, 370, 378, 401, 407, 416, 440, 475], "ζ = 1/2": [63, 63, 64, 64, 88, 88, 106, 106, 116, 116, 120, 120, 132, 132, 172, 172, 178, 178, 219, 219, 244, 244, 256, 256, 303, 303, 311, 311, 315, 315, 319, 319, 325, 325, 360, 360, 387, 387, 428, 428, 440, 440]}, "(0, ζ, 0)": {"ζ = 0": [0, 0, 0, 80, 86, 92, 92, 108, 118, 119, 123, 126, 140, 146, 154, 163, 178, 196, 224, 233, 247, 247, 256, 260, 282, 287, 288, 298, 312, 313, 318, 321, 322, 348, 366, 367, 383, 383, 396, 401, 456, 490], "ζ = 1/4*": [22, 24, 37, 68, 69, 98, 103, 104, 117, 118, 123, 124, 137, 146, 158, 159, 181, 193, 225, 232, 246, 248, 254, 256, 283, 288, 290, 296, 311, 316, 316, 320, 321, 331, 367, 372, 388, 390, 403, 405, 458, 485], "ζ = 1/2": [45, 45, 47, 47, 72, 72, 115, 115, 115, 115, 122, 122, 139, 139, 159, 159, 187, 187, 228, 228, 248, 248, 251, 251, 286, 286, 293, 293, 313, 313, 320, 320, 320, 320, 371, 371, 390, 390, 412, 412, 470, 470]}, "(0, 0, ζ)": {"ζ = 0": [0, 0, 0, 80, 86, 92, 92, 108, 118, 119, 123, 126, 140, 146, 154, 163, 178, 196, 224, 233, 247, 247, 256, 260, 282, 287, 288, 298, 312, 313, 318, 321, 322, 348, 366, 367, 383, 383, 396, 401, 456, 490], "ζ = 1/4*": [64, 66, 79, 92, 98, 109, 113, 123, 144, 145, 148, 149, 152, 156, 157, 163, 182, 186, 226, 235, 236, 237, 272, 282, 288, 292, 304, 320, 320, 320, 323, 331, 346, 353, 364, 366, 382, 391, 395, 414, 428, 456], "ζ = 1/2": [68, 95, 99, 110, 117, 121, 121, 128, 143, 144, 166, 167, 169, 169, 173, 175, 189, 194, 219, 220, 227, 250, 266, 280, 282, 296, 307, 325, 326, 326, 329, 337, 351, 371, 377, 383, 384, 386, 401, 406, 431, 454]}}, "density_of_states": {"bin_width_cm-1": 25, "percent_of_modes": [0, 1, 3, 7, 8, 10, 8, 6, 4, 5, 3, 7, 10, 8, 4, 7, 5, 3, 1, 0]}, "mean_frequency_cm-1": 243, "mean_frequency_by_element_cm-1": {"Sr": 143, "Gd": 135, "O": 320}, "debye_temperature_of_the_mean_frequency_K": 466, "widest_gap_cm-1": 18, "branch_groups": [{"branches": 18, "range_cm-1": [0, 196], "kinetic_energy_percent": {"Sr": 63, "Gd": 30}}, {"branches": 24, "range_cm-1": [214, 490], "kinetic_energy_percent": {"O": 95}}], "zero_point_energy_meV_per_atom": 45.2, "vibrational_free_energy_meV_per_atom": {"50 K": 45, "100 K": 43, "200 K": 30, "298 K": 7, "600 K": -102, "1000 K": -305}, "vibrational_entropy_J_per_K_mol_atoms": {"50 K": 1.9, "100 K": 7.1, "200 K": 17.7, "298 K": 26.0, "600 K": 42.2, "1000 K": 54.7}, "isochoric_heat_capacity_J_per_K_mol_atoms": {"50 K": 4.3, "100 K": 11.2, "200 K": 19.0, "298 K": 21.9, "600 K": 24.1, "1000 K": 24.6}, "isochoric_specific_heat_at_298_K_J_per_g_K": 0.386, "mean_on_site_force_constant_N_per_m": {"Sr": 118, "Gd": 207, "O": 102}, "rms_displacement_along_one_axis_at_298_K_Å": {"Sr": 0.081, "Gd": 0.07, "O": 0.091}, "rms_displacement_along_one_axis_at_0_K_Å": {"Sr": 0.039, "Gd": 0.031, "O": 0.061}, "rms_displacement_by_axis_at_298_K_Å": {"Sr": {"a": 0.074, "b": 0.091, "c": 0.078}, "Gd": {"a": 0.072, "b": 0.072, "c": 0.065}, "O": {"a": 0.086, "b": 0.099, "c": 0.088}}}, "ground_state": {"method": "r²SCAN", "program": "dft", "energy_above_hull_meV_per_atom": 80, "magnetic_order": "ferromagnetic"}, "notes_on_the_results": {"notes": ["The zone's boundary is listed only where a wave doubles the cell. The softest mode there has 43% of its kinetic energy on Gd, 42% on Sr and 15% on O, and moves the atoms mostly along a.", "It's calculated as a metal, without LO–TO splitting, so if the real crystal has a gap, the top of each band of modes may be too low.", "The forces are those of its calculated ferromagnetic order at 0 K."]}, "run_times": {"this_property": ["r²SCAN single point, 63 runs (spin-polarised): from 24 s (14 atoms, 192 k-points) to 98 s (28 atoms, 96 k-points) on 16 vCPUs (AMD EPYC), summing to 71 min.", "phonopy, phonon spectrum and thermal properties from given force constants (14 atoms): 2 s on 4 vCPUs (AMD EPYC).", "phonopy, phonon density of states from given force constants (14 atoms): 2 s on 4 vCPUs (AMD EPYC).", "phonopy, phonon dispersion from given force constants (14 atoms): 2 s on 4 vCPUs (AMD EPYC).", "Together these used 19 vCPU-hours."]}}